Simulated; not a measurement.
{"material": "Pnma Pt₂Ge₃(100) on Pmc2₁ ScAlN₂(100) [wurtzite (11-20)]", "family": "metals on semiconductors and insulators", "design": {"substrate": "ScAlN2", "film": "Pt2Ge3", "fit": 1}, "method": "One abrupt interface between two stoichiometric slabs in vacuum, at 0 K, with the film strained to the substrate. Indices are on the axes of each space group's standard setting. Each crystal was relaxed beforehand in r²SCAN+rVV10 in VASP. The learned potential PET-MAD ranked its faces and endings, and with D3 chose the arrangement, and but for magnetic metals and some other magnets set the film's thinning and inner displacements and each slab's far face, which DFT holds as they are. r²SCAN+rVV10 in our DFT code (PAW, 480 eV, dipole correction) relaxed up to 6 Å on each side of the interface, and the same atoms of each slab alone, for up to three pairs of endings. The values are those of the pair with the highest work of separation less the cost of its two cuts, which is the potential's less what the bare slabs gain in DFT. That pair's bare film is then compared, by its shape, with a table, made once beforehand, of the substrates that this library's calculations relaxed for the same cut of its face. Here the most like of them lies clearly above the lowest in a cell that tiles this one, of those with no more paired anions. So the film is also started from that lowest slab, strained to fit, and relaxed and run in the same way as the search's. It ends 0.29 J/m² lower, so the work of separation, the film's bare levels and the dipole are that film's. Band edges are those of the unstrained bulk crystals in HSE06, plus any spin–orbit shift, lined up by the atoms' potentials in each slab's middle, and followed to the interface along any field there.", "check_against_measurements": {"summary": "The barriers were compared with published measurements on 249 pairs, whatever face was measured and with a pair's two barriers related by its measured gap, and were 0.45 eV off for electrons and 0.53 for holes (root mean square), with the largest misses on wide gaps. Their differences between two substrates under one metal beat predicting none, though for electrons only narrowly without the gaps of over 5 eV, but those between two metals on one substrate didn't: they were 0.44 eV off against 0.38, though 70% of those measured at 0.2 eV or more had the right sign. The works were compared with those of 62 pairs, mostly from liquid drops on ceramics or glass and then raised by 28% (the median by which the solid metals' calculated surface energies exceed their liquids' measured surface tensions), and were 0.76 J/m² too high on average, most of all on nitrides, SiC and diamond, and their differences were worse than predicting none (1.04 against 0.54 J/m²). The dipole is unchecked. Where two metals' barriers were calculated to differ by 0.65 eV or more, the measured difference was typically a third of that, so a ranking of metals is the calculation's, and may not hold in real contacts. The 25 electron barriers that were calculated at 0.6 eV or less, with 1.5 eV or more for holes, were 0.5 eV too low on average. About a fifth of the library was added after this comparison: most of its magnets, ordered alloys and semimetals, every crystal of over 24 atoms, and those with Pr, Nd or a noble gas. Eleven electron barriers with those metals, seven of them Cr's, were then 0.77 eV off, or 0.43 without Cr on BN, which was 2.2 eV too low. Three more were stopped unfinished.", "properties": {"electron barrier": {"bar": "missed, with an error in a change of substrate of 0.63 eV, against a bar of 0.40 and 1.31 for predicting no change", "least_change_taken_as_resolved": "0.65 eV"}, "hole barrier": {"bar": "missed, with an error in a change of substrate of 0.80 eV, against a bar of 0.40 and 1.71 for predicting no change", "least_change_taken_as_resolved": "0.8 eV"}}, "failed": {"a barrier's change between two metals on one substrate": "an error of 0.44 eV, against a bar of 0.40 and 0.38 for predicting no change", "work of separation": "an error in a change of 1.04 J/m², against a bar of 0.45 and 0.54 for predicting no change"}}, "known_limit": "Against measurements of liquid metals on crystals with a gap, this method's works of separation did worse than predicting no change. They are those of ideal, clean faces, and can be many times the measured ones, above all on diamond, SiC and nitrides.", "warnings": ["Under this face, ScAlN₂'s ordered cell has planes with unlike shares of Sc and Al, where a random alloy's are alike. So its bare levels and the values belong to this ordering and ending, and needn't be the alloy's.", "ScAlN₂ is a small ordered cell, which stands for a crystal whose mixed atoms are usually disordered. Its gap and band edges may differ from a random one's by a few tenths of an eV.", "Nothing tests how far the two crystals would react in time, or whether this interface could be grown. Other faces, endings or oxygen contents can give very different values."], "caution": "Some of these results are doubtful; see the notes after them.", "substrate": {"formula": "ScAlN2", "space_group": "Pmc2_1", "lattice_lengths_A": [3.322, 5.916, 4.934], "face": "(100)", "cells_in_the_ending": 1, "outer_planes_before_relaxing": "Sc₂N₂, Al₂N₂ at 1.7 Å", "on_the_relaxed_bare_face": "each element's outermost atom lies at a depth of 0.0 Å for Sc, 0.1 Å for N and 1.7 Å for Al", "hse06_gap_eV": 4.21, "r2scan_rvv10_gap_without_spin_orbit_coupling_eV": 3.37, "spin_orbit_coupling_included": false, "bare_ionisation_energy_eV": 3.92, "bare_electron_affinity_eV": -0.28}, "film": {"formula": "Pt2Ge3", "space_group": "Pnma", "lattice_lengths_A": [16.372, 3.434, 6.205], "face": "(100)", "cells_in_the_ending": 1, "outer_planes_before_relaxing": "Pt, Ge at 1.0 Å, Ge at 1.6 Å, Pt at 2.6 Å", "on_the_relaxed_bare_face": "each element's outermost atom lies at a depth of 0.0 Å for Ge and 1.7 Å for Pt", "note": "The lattice lengths are the unstrained crystal's, and the bare levels the strained film's.", "bare_work_function_eV": 4.77}, "fit": "3 cells of Pt₂Ge₃(100) on 2 of ScAlN₂(100), with [001] along [010], in 58.4 Å² and 156 atoms; the film is strained by −4.2% and −4.7% in the plane and +4.8% along its normal", "values": {"electron_barrier_eV": 2.78, "hole_barrier_eV": 1.43, "work_of_separation_J_per_m2": 1.67, "shortest_distance_across_A": 2.06, "interface_dipole_eV": 2.27}, "standard_errors": {"electron_barrier_eV": 0.45, "hole_barrier_eV": 0.45, "work_of_separation_J_per_m2": 0.05, "shortest_distance_across_A": 0.07, "interface_dipole_eV": 1.01}, "definitions": {"electron_barrier_eV": "The substrate's conduction edge less the Fermi level.", "hole_barrier_eV": "The Fermi level less the substrate's valence edge.", "work_of_separation_J_per_m2": "The energy to part the interface into two relaxed slabs, with the film still strained.", "shortest_distance_across_A": "The shortest distance between an atom of the substrate and one of the film.", "interface_dipole_eV": "How far joining raises the film's levels against the substrate's, from where a common vacuum level puts them.", "standard_errors": "Rough allowances for tied endings or joined cells, a field in a slab, charge in r²SCAN's bands or a semimetal's gap on the k-mesh. They aren't statistical, and leave out the method's own error."}, "search": ["the learned potential PET-MAD, with D3's dispersion, relaxed 32 placings of 4 pairs of endings, and has a work of separation of 1.92 J/m² for this one, against its own bare slabs", "ScAlN₂ ends, before relaxing and in one cell of its face, in Sc₂N₂, Al₂N₂ at 1.7 Å", "Pt₂Ge₃ ends, before relaxing and in one cell of its face, in Pt, Ge at 1.0 Å, Ge at 1.6 Å, Pt at 2.6 Å", "ScAlN₂'s indices are on its ordered cell's axes, and its (100) is the (11-20) face of its parent wurtzite"], "other_endings": ["with ScAlN₂ ending in Al₂N₂, Sc₂N₂ at 1.7 Å, the search's own cells rank 0.10 J/m² behind in the same DFT, and that pair was taken no further", "with Pt₂Ge₃ ending in Ge, Ge at 0.7 Å, Pt₂ at 1.8 Å, Ge at 3.0 Å, the search's own cells rank 0.38 J/m² behind in the same DFT, and that pair was taken no further", "another pair of endings ties with the first, in this ranking or in the potential's alone, so its values could have come first"], "bonding": "shortest distance across 2.06 Å (Pt–N, the film's atom first); contacts within 1.17 times their covalent radii and 0.7 Å of both atoms' shortest: Pt–N 5.1 per nm² at 2.06–2.23 Å, Pt–Sc 3.4 per nm² at 2.76 Å, Ge–Sc 6.9 per nm² at 3.03–3.25 Å", "structure": {"cell_A": [[0.0, 5.916, 0.0], [-9.868, 0.0, 0.0], [0.0, 0.0, 50.4]], "symbols": "Al Al N N Sc Sc N N Al Al N N Sc Sc N N Al Al N N Sc Sc N N Al Al N N Sc Sc N N Al Al N N Sc Sc N N Al Al N N Sc Sc N N Al Al N N Sc Sc N N Al Al N N Sc Sc N N Al Al N N Sc Sc N N Al Al N N Sc Sc N N Al Al N N Sc Sc N N Al Al N N Sc Sc N N Ge Ge Pt Pt Ge Ge Pt Ge Ge Pt Ge Ge Pt Pt Ge Ge Pt Ge Ge Pt Ge Ge Pt Pt Ge Ge Pt Ge Ge Pt Ge Ge Pt Pt Ge Ge Pt Ge Ge Pt Ge Ge Pt Pt Ge Ge Pt Ge Ge Pt Ge Ge Pt Pt Ge Ge Pt Ge Ge Pt", "substrate_atoms": 96, "positions_from_the_learned_potential_A": [[-2.3, 3.69, 7.41], [-4.77, 2.23, 7.41], [-0.55, 3.84, 7.1], [-3.02, 2.08, 7.1], [-0.01, 4.91, 8.72], [-2.48, 1.0, 8.71], [-2.8, 4.82, 8.8], [-0.34, 1.1, 8.8], [-2.38, 3.89, 10.45], [-4.85, 2.03, 10.46], [-0.5, 3.8, 10.4], [-2.96, 2.11, 10.4], [-0.0, 4.88, 12.08], [-2.47, 1.04, 12.08], [-2.77, 4.83, 12.08], [-0.31, 1.09, 12.08], [-2.38, 3.9, 13.74], [-4.84, 2.01, 13.74], [-0.5, 3.78, 13.74], [-2.96, 2.13, 13.74], [-0.0, 4.88, 15.4], [-2.47, 1.04, 15.4], [-2.77, 4.83, 15.4], [-0.31, 1.09, 15.4], [-2.38, 3.9, 17.06], [-4.84, 2.01, 17.06], [-0.5, 3.78, 17.06], [-2.96, 2.13, 17.06], [-0.0, 4.88, 18.73], [-2.47, 1.04, 18.73], [-2.77, 4.83, 18.73], [-0.31, 1.09, 18.73], [-2.38, 3.9, 20.39], [-4.84, 2.01, 20.39], [-0.5, 3.78, 20.39], [-2.96, 2.13, 20.39], [-0.04, 4.86, 22.09], [-2.41, 1.04, 22.03], [-2.73, 4.84, 22.03], [-0.26, 1.09, 22.06], [-2.37, 3.9, 23.68], [-4.88, 2.01, 23.56], [-0.49, 3.79, 23.85], [-2.99, 2.14, 23.64], [-9.78, 4.86, 25.53], [-2.85, 1.02, 25.33], [-3.01, 4.88, 25.13], [-0.55, 0.88, 25.21], [-7.23, 3.69, 7.41], [-9.7, 2.23, 7.41], [-5.48, 3.84, 7.1], [-7.95, 2.08, 7.1], [-4.95, 4.91, 8.72], [-7.41, 1.0, 8.71], [-7.74, 4.82, 8.8], [-5.27, 1.1, 8.8], [-7.31, 3.89, 10.45], [-9.78, 2.03, 10.46], [-5.43, 3.8, 10.4], [-7.9, 2.11, 10.4], [-4.94, 4.88, 12.08], [-7.4, 1.04, 12.08], [-7.71, 4.83, 12.08], [-5.24, 1.09, 12.08], [-7.31, 3.9, 13.74], [-9.78, 2.01, 13.74], [-5.43, 3.78, 13.74], [-7.9, 2.13, 13.74], [-4.94, 4.88, 15.4], [-7.4, 1.04, 15.4], [-7.71, 4.83, 15.4], [-5.24, 1.09, 15.4], [-7.31, 3.9, 17.06], [-9.78, 2.01, 17.06], [-5.43, 3.78, 17.06], [-7.9, 2.13, 17.06], [-4.94, 4.88, 18.73], [-7.4, 1.04, 18.73], [-7.71, 4.83, 18.73], [-5.24, 1.09, 18.73], [-7.31, 3.9, 20.39], [-9.78, 2.01, 20.39], [-5.43, 3.78, 20.39], [-7.9, 2.13, 20.39], [-4.91, 4.9, 22.03], [-7.48, 1.03, 22.08], [-7.77, 4.82, 22.02], [-5.31, 1.07, 21.97], [-7.36, 3.91, 23.65], [-9.81, 1.98, 23.79], [-5.5, 3.76, 23.64], [-7.92, 2.12, 23.84], [-5.11, 4.83, 25.32], [-7.18, 1.15, 25.5], [-7.65, 5.02, 25.2], [-5.16, 0.98, 25.12], [-6.43, 0.62, 43.3], [-4.79, 3.56, 42.68], [-4.79, 1.32, 41.42], [-6.43, 4.94, 41.26], [-6.43, 2.77, 40.19], [-4.78, 5.52, 39.45], [-4.79, 1.9, 38.44], [-4.79, 4.11, 37.39], [-6.44, 1.15, 36.76], [-6.43, 4.87, 35.7], [-6.43, 2.59, 34.71], [-4.79, 5.73, 34.01], [-4.79, 1.99, 32.9], [-6.39, 4.32, 32.63], [-6.41, 0.61, 31.43], [-4.79, 3.64, 30.77], [-4.68, 1.28, 29.7], [-4.89, 4.91, 28.5], [-6.47, 2.06, 28.21], [-7.0, 4.2, 27.21], [-9.72, 0.62, 43.3], [-8.08, 3.56, 42.68], [-8.07, 1.32, 41.42], [-9.72, 4.94, 41.26], [-9.72, 2.77, 40.19], [-8.07, 5.52, 39.45], [-8.08, 1.9, 38.44], [-8.08, 4.11, 37.39], [-9.72, 1.15, 36.76], [-9.72, 4.87, 35.7], [-9.72, 2.59, 34.71], [-8.08, 5.73, 34.01], [-8.08, 1.99, 32.9], [-9.73, 4.28, 32.73], [-9.72, 0.54, 31.68], [-8.09, 3.83, 30.89], [-8.26, 1.57, 29.96], [-8.4, 5.3, 28.87], [-9.18, 2.83, 27.98], [-0.92, 1.13, 27.27], [-3.14, 0.62, 43.3], [-1.5, 3.56, 42.68], [-1.5, 1.32, 41.42], [-3.14, 4.94, 41.26], [-3.14, 2.77, 40.19], [-1.5, 5.52, 39.45], [-1.5, 1.9, 38.44], [-1.5, 4.11, 37.39], [-3.15, 1.15, 36.76], [-3.14, 4.87, 35.7], [-3.14, 2.59, 34.71], [-1.5, 5.73, 34.01], [-1.5, 1.99, 32.9], [-3.18, 4.29, 32.64], [-3.16, 0.54, 31.53], [-1.48, 3.69, 30.91], [-1.43, 1.37, 29.98], [-1.21, 5.02, 28.8], [-2.95, 2.27, 28.21], [-2.83, 4.37, 27.13]], "relaxed_positions_A": [[-2.3, 3.69, 7.41], [-4.77, 2.23, 7.41], [-0.55, 3.84, 7.1], [-3.02, 2.08, 7.1], [-0.01, 4.91, 8.72], [-2.48, 1.0, 8.71], [-2.8, 4.82, 8.8], [-0.34, 1.1, 8.8], [-2.38, 3.89, 10.45], [-4.85, 2.03, 10.46], [-0.5, 3.8, 10.4], [-2.96, 2.11, 10.4], [-0.0, 4.88, 12.08], [-2.47, 1.04, 12.08], [-2.77, 4.83, 12.08], [-0.31, 1.09, 12.08], [-2.38, 3.9, 13.74], [-4.84, 2.01, 13.74], [-0.5, 3.78, 13.74], [-2.96, 2.13, 13.74], [-0.0, 4.88, 15.4], [-2.47, 1.04, 15.4], [-2.77, 4.83, 15.4], [-0.31, 1.09, 15.4], [-2.38, 3.9, 17.06], [-4.84, 2.01, 17.06], [-0.5, 3.78, 17.06], [-2.96, 2.13, 17.06], [-0.0, 4.88, 18.73], [-2.47, 1.04, 18.73], [-2.77, 4.83, 18.73], [-0.31, 1.09, 18.73], [-2.38, 3.9, 20.39], [-4.84, 2.01, 20.39], [-0.5, 3.78, 20.39], [-2.96, 2.13, 20.39], [-0.04, 4.85, 22.09], [-2.42, 1.03, 22.03], [-2.74, 4.84, 22.03], [-0.27, 1.09, 22.06], [-2.38, 3.89, 23.67], [-4.87, 2.0, 23.56], [-0.49, 3.79, 23.85], [-2.99, 2.14, 23.64], [-9.79, 4.86, 25.53], [-2.86, 1.01, 25.33], [-3.01, 4.87, 25.13], [-0.56, 0.87, 25.2], [-7.23, 3.69, 7.41], [-9.7, 2.23, 7.41], [-5.48, 3.84, 7.1], [-7.95, 2.08, 7.1], [-4.95, 4.91, 8.72], [-7.41, 1.0, 8.71], [-7.74, 4.82, 8.8], [-5.27, 1.1, 8.8], [-7.31, 3.89, 10.45], [-9.78, 2.03, 10.46], [-5.43, 3.8, 10.4], [-7.9, 2.11, 10.4], [-4.94, 4.88, 12.08], [-7.4, 1.04, 12.08], [-7.71, 4.83, 12.08], [-5.24, 1.09, 12.08], [-7.31, 3.9, 13.74], [-9.78, 2.01, 13.74], [-5.43, 3.78, 13.74], [-7.9, 2.13, 13.74], [-4.94, 4.88, 15.4], [-7.4, 1.04, 15.4], [-7.71, 4.83, 15.4], [-5.24, 1.09, 15.4], [-7.31, 3.9, 17.06], [-9.78, 2.01, 17.06], [-5.43, 3.78, 17.06], [-7.9, 2.13, 17.06], [-4.94, 4.88, 18.73], [-7.4, 1.04, 18.73], [-7.71, 4.83, 18.73], [-5.24, 1.09, 18.73], [-7.31, 3.9, 20.39], [-9.78, 2.01, 20.39], [-5.43, 3.78, 20.39], [-7.9, 2.13, 20.39], [-4.93, 4.89, 22.03], [-7.48, 1.03, 22.08], [-7.77, 4.82, 22.02], [-5.31, 1.06, 21.96], [-7.36, 3.9, 23.65], [-9.81, 1.98, 23.78], [-5.49, 3.75, 23.63], [-7.93, 2.11, 23.84], [-5.11, 4.83, 25.31], [-7.19, 1.13, 25.48], [-7.65, 5.01, 25.21], [-5.18, 0.95, 25.09], [-6.46, 0.64, 43.31], [-4.81, 3.57, 42.68], [-4.81, 1.33, 41.43], [-6.46, 4.96, 41.26], [-6.46, 2.78, 40.2], [-4.81, 5.54, 39.45], [-4.82, 1.92, 38.44], [-4.82, 4.13, 37.4], [-6.46, 1.17, 36.77], [-6.46, 4.89, 35.71], [-6.46, 2.6, 34.72], [-4.82, 5.75, 34.01], [-4.82, 2.01, 32.91], [-6.42, 4.32, 32.62], [-6.42, 0.62, 31.45], [-4.8, 3.63, 30.76], [-4.71, 1.26, 29.69], [-4.89, 4.96, 28.47], [-6.48, 2.13, 28.26], [-7.03, 4.22, 27.2], [-9.75, 0.64, 43.31], [-8.1, 3.57, 42.68], [-8.1, 1.33, 41.43], [-9.75, 4.96, 41.26], [-9.75, 2.78, 40.2], [-8.1, 5.54, 39.45], [-8.11, 1.92, 38.44], [-8.11, 4.13, 37.4], [-9.75, 1.17, 36.77], [-9.75, 4.89, 35.71], [-9.75, 2.6, 34.72], [-8.11, 5.75, 34.01], [-8.11, 2.01, 32.91], [-9.76, 4.29, 32.75], [-9.75, 0.56, 31.7], [-8.13, 3.82, 30.91], [-8.29, 1.58, 29.95], [-8.42, 5.29, 28.88], [-9.15, 2.81, 27.96], [-0.89, 1.16, 27.26], [-3.17, 0.64, 43.31], [-1.52, 3.57, 42.68], [-1.52, 1.33, 41.43], [-3.17, 4.96, 41.26], [-3.17, 2.78, 40.2], [-1.52, 5.54, 39.45], [-1.53, 1.92, 38.44], [-1.53, 4.13, 37.4], [-3.17, 1.17, 36.77], [-3.17, 4.89, 35.71], [-3.17, 2.6, 34.72], [-1.53, 5.75, 34.01], [-1.53, 2.01, 32.91], [-3.21, 4.3, 32.64], [-3.18, 0.56, 31.53], [-1.51, 3.7, 30.9], [-1.43, 1.37, 29.99], [-1.22, 5.07, 28.8], [-2.96, 2.27, 28.22], [-2.8, 4.37, 27.12]], "largest_force_eV_per_A": 0.064}, "notes_on_the_results": {"warnings": ["Alone, the slab of ScAlN₂ has states deep in its gap, as a face that isn't fully reconstructed does. Its bare levels, the dipole and the work may therefore be far from a real surface's, and so may the line-up where the crystals hardly bond.", "The joined cell has rearranged, moving an atom of Pt in Pt₂Ge₃ by 2.9 Å, and another search could end elsewhere.", "Alone, the slab of Pt₂Ge₃ has rearranged, moving an atom of Ge by 2.5 Å. Its bare levels are that slab's, and the work is measured against it.", "The joined cell is the search's own, and wasn't started again from the lower bare film, so it may not be the lowest. A lower one would have a higher work, and could have another line-up and dipole.", "The comparison with measurements had each search's own bare slabs and joined cell, so it doesn't test a work that is found this way."]}, "run_times": ["structure search with the learned potential PET-MAD and D3 (156 atoms): 421 s on 16 vCPUs (AMD EPYC).", "r²SCAN+rVV10 potentials and edges of a bulk crystal in our DFT code (8 atoms): 4 s on 16 vCPUs (AMD EPYC).", "HSE06 band edges of a bulk crystal in our DFT code (8 atoms): 5 s on 16 vCPUs (AMD EPYC).", "r²SCAN+rVV10 relaxation of a slab in our DFT code, 7 runs (60 to 156 atoms): 87 to 1,531 s each on 16 vCPUs (AMD EPYC, Intel Xeon).", "r²SCAN+rVV10 single point of a slab in our DFT code, 3 runs (156 atoms): 207 to 720 s each on 60 vCPUs (AMD EPYC, Intel Xeon).", "r²SCAN+rVV10 single point of a slab in our DFT code, 4 runs (60 to 96 atoms): 104 to 158 s each on 16 vCPUs (Intel Xeon).", "r²SCAN+rVV10 relaxation of the film that starts from the table's slab in our DFT code (60 atoms): 304 s on 16 vCPUs (Intel Xeon).", "r²SCAN+rVV10 single point of the film that starts from the table's slab in our DFT code (60 atoms): 272 s on 16 vCPUs (Intel Xeon).", "HSE06 band edges of ScAlN₂, at listed points and over the zone, in our DFT code (8 atoms): 7 s on 16 vCPUs (Intel Xeon)."]}